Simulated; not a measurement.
{"property": "nucleation of a metal on a surface: a small cluster, flat against heaped", "metal": "W", "atoms": 6, "substrate": "bare TaC(100)", "series": ["W clusters on bare TaC(100), by the number of atoms", "Clusters of 6 atoms on bare TaC(100), by the metal", "Clusters of 6 W atoms, by the substrate"], "slab": "The slab was cut from the bulk crystal, with 4 atomic layers. The lowest 2 are held at the bulk's places. Its cell has 104 atoms. ", "method": "Plane-wave PAW DFT, with a dipole correction, a 3×3 k-mesh and 0.15 eV of Gaussian smearing, from which the energies are extrapolated to none. r²SCAN+rVV10 (cutoff 450 eV) chose the structures. RPBE (420 eV) and PBEsol (420 eV) relaxed those again wherever they give a value, with no wider search. All are on r²SCAN+rVV10's lattice. In the DFT code each final energy had a search for lower electronic states with collinear spins, which doesn't try every magnetic order. There is no spin–orbit, zero-point or thermal term, and no vibrations were calculated. The free atom is in each method's lowest state, which needn't be the real atom's.", "search": "The learned potentials PET-MAD-S v1.6.0 and PET-OMat-S v1.0.0 (with D3) and a third one relaxed 490 random, grown and altered starts, and any that split or came within 4.3 Å of its periodic image was dropped. r²SCAN+rVV10 at 450 eV on a 2×2 k-mesh shifted off Γ began to relax 22 of their low structures, and went on with 8, of which 3 had the full settings. A potential also chose some of the relaxations' steps, but every structure here ends on DFT's own forces (at most 0.06 eV/Å, or 0.08 in the other relaxed methods).", "definitions": "A cluster is heaped if an atom sits on top of others, or stands over 1.2 Å above one and clearly further from the slab, so an upright one counts. Any other is called flat, and can be tilted, puckered or even three-dimensional. Either may be a saddle. One under which a bond of the slab has parted counts apart, as reacted. Reactions, alloying and defects weren't searched for. But for their difference, the energies are of the lower of flat and heaped, and a positive binding is a gain.", "known_errors": "This method missed our own marks against measurements. In r²SCAN+rVV10, dimers' binding on metals had a median error of 47% (0.09 eV; always guessing the measured median gives 34%), too strong in 6 of 14, with the right sign in 10 of 11 changes over 0.1 eV. Lone atoms' binding, nearly all on metals, had a median error of 26% (0.53 eV; always guessing the measured median gives 15%), too strong in 21 of 26, with the right sign in 48 of 62 changes over 0.1 eV. Whether the flat cluster of six is the lower gave the observed wetting in 50 of 59 pairs, and wrongly said 'wets' in 9 and 'does not wet' in 0, while guessing that metals alone are wetted gets 50. No nitride, silica or passivated face was among these. A search of twice the effort from another seed, on 25 random pairs of this sort, ended over 0.1 eV lower for 8 of 129 structures and as much higher for 1 (by at most 1.2 eV, or 11% of that one's binding against free atoms). It found 6 forms that the first hadn't, and missed 3. With a denser mesh (and a metal one layer thicker) or a wider sheet, the binding per atom of 12 clusters of four against free atoms moved by at most 0.09 eV (2%). Heaped less flat moved by at most 0.11 eV (10% of its mean size), but for one case whose new search missed the lowest heap, by 2.0 eV.", "doubts": ["Some of these results are doubtful; see the notes after them."], "energies_eV": {"heaped less flat, for the whole cluster (positive if flat is lower)": {"r²SCAN+rVV10": 0.63, "RPBE": 0.4, "PBEsol": 0.68}, "binding per atom, against lone adatoms": {"r²SCAN+rVV10": 2.17, "RPBE": 2.05, "PBEsol": 2.24}, "binding of the last atom, against a lone adatom": {"r²SCAN+rVV10": 2.38, "RPBE": 2.02, "PBEsol": 2.43}, "energy per atom over the bulk metal": {"r²SCAN+rVV10": 1.9, "RPBE": 1.74, "PBEsol": 1.77}, "binding per atom, against free atoms": {"r²SCAN+rVV10": 6.46, "RPBE": 5.92, "PBEsol": 7.37}, "binding against two clusters, of 4 and 2 atoms": {"r²SCAN+rVV10": 2.41, "RPBE": 2.05, "PBEsol": 2.19}, "binding against two clusters, of 3 and 3 atoms": {"r²SCAN+rVV10": 3.89, "RPBE": 3.54, "PBEsol": 3.79}}, "agreement_on_the_sign": {"heaped less flat, for the whole cluster (positive if flat is lower)": "all 3 methods agree", "binding per atom, against lone adatoms": "all 3 methods agree"}, "structures_in_r²SCAN+rVV10": {"surface_cell_ang": [[11.35, 0.0], [0.0, 11.35]], "flat": {"shape": "planar", "raised_atoms": 0, "distances_between_neighbours_ang": [2.45, 2.45, 2.51, 2.65, 2.65, 2.73, 2.73, 3.23, 3.24], "each_atom's_nearest_in_the_slab_ang": ["C 2.02", "C 2.11", "C 2.02", "C 2.00", "C 2.00", "C 2.11"], "heights_over_the_clean_slab's_highest_atom_but_H_ang": [1.84, 2.01, 1.84, 1.89, 1.89, 2.01], "largest_move_of_a_slab_atom_but_H_ang": 0.14, "bader_charge_e": 0.84, "atoms'_Hirshfeld_moments_muB": [0.3, 0.5, 0.3, 0.5, 0.5, 0.5], "moment_of_the_cell_muB": 3.0, "work_function_eV": 4.16, "binding_within_the_cluster_lifted_off_and_frozen_eV": 18.05, "binding_of_that_frozen_cluster_to_the_slab_eV": 20.68, "distance_to_its_periodic_image_ang": 5.1, "atoms_from_its_middle_ang": ["W 0.84 0.93 -0.07", "W 1.56 -2.22 0.10", "W -0.84 -0.93 -0.07", "W 3.16 -0.37 -0.03", "W -3.16 0.37 -0.03", "W -1.56 2.22 0.10"], "nearest_slab_atoms_ang": ["C -3.50 0.42 -1.99", "C 3.50 -0.42 -1.99", "C 0.90 1.32 -2.06", "C -0.90 -1.32 -2.06", "C -1.73 3.04 -1.84", "C 1.73 -3.04 -1.84", "Ta 1.30 -0.87 -2.10", "Ta -1.30 0.87 -2.10", "Ta 3.11 1.86 -2.04", "Ta -3.11 -1.86 -2.04", "Ta -3.98 2.68 -2.00", "Ta 3.98 -2.68 -2.00", "Ta 5.68 0.00 -2.01", "Ta 0.48 3.57 -2.02", "Ta -0.48 -3.57 -2.02"]}, "heaped": {"shape": "three-dimensional", "raised_atoms": 1, "distances_between_neighbours_ang": [2.47, 2.55, 2.56, 2.56, 2.56, 2.57, 2.58, 2.67, 2.77], "each_atom's_nearest_in_the_slab_ang": ["C 2.02", "Ta 3.78", "C 2.04", "C 2.05", "C 2.06", "C 2.01"], "heights_over_the_clean_slab's_highest_atom_but_H_ang": [1.85, 3.65, 1.92, 1.96, 1.94, 1.91], "largest_move_of_a_slab_atom_but_H_ang": 0.18, "bader_charge_e": 0.71, "atoms'_Hirshfeld_moments_muB": [0.0, 0.1, 0.3, 0.2, -0.3, 0.1], "moment_of_the_cell_muB": 0.8, "work_function_eV": 3.85, "binding_within_the_cluster_lifted_off_and_frozen_eV": 19.47, "binding_of_that_frozen_cluster_to_the_slab_eV": 18.64, "distance_to_its_periodic_image_ang": 5.4, "atoms_from_its_middle_ang": ["W 1.22 0.46 -0.36", "W -0.61 0.23 1.44", "W -0.42 -1.64 -0.29", "W -2.52 -0.19 -0.24", "W -1.11 1.95 -0.27", "W 3.45 -0.80 -0.29"], "nearest_slab_atoms_ang": ["C 4.00 -1.15 -2.19", "C 1.37 0.63 -2.36", "C -0.36 -2.05 -2.28", "C -2.99 -0.27 -2.24", "C -1.22 2.37 -2.28", "Ta 1.85 -1.71 -2.25", "Ta 3.62 1.10 -2.23", "Ta -0.79 0.17 -2.33", "Ta 1.00 2.88 -2.31", "Ta -2.60 -2.55 -2.30", "Ta -3.49 1.98 -2.30", "Ta 0.08 -4.27 -2.35", "Ta -5.17 -0.73 -2.28", "Ta -1.69 4.56 -2.34"]}}, "lone_adatom": {"binding_against_the_free_atom_eV": {"r²SCAN+rVV10": 4.29, "RPBE": 3.87, "PBEsol": 5.14}, "in_r²SCAN+rVV10": {"each_atom's_nearest_in_the_slab_ang": ["C 1.88"], "heights_over_the_clean_slab's_highest_atom_but_H_ang": [1.73], "largest_move_of_a_slab_atom_but_H_ang": 0.15, "bader_charge_e": -0.03, "atoms'_Hirshfeld_moments_muB": [0.7], "moment_of_the_cell_muB": 0.5, "work_function_eV": 3.32}}, "free_atom's_unpaired_electrons": {"r²SCAN+rVV10": 6.0, "RPBE": 6.0, "PBEsol": 6.0}, "bulk_metal_cohesive_energy_eV": {"r²SCAN+rVV10": 8.35, "RPBE": 7.65, "PBEsol": 9.14}, "clean_slab_in_r²SCAN+rVV10": {"work_function_eV": 3.57}, "other_runs": "Those of the lone adatom, the clean slab and the other references are in this pair's record of two atoms, and each smaller cluster's in its own.", "notes_on_the_results": {"doubts": ["With 6 W a learned potential gave a lower structure that came too near its periodic image, such as an endless chain, so a larger cell may hold a lower and longer shape.", "The program questioned the state or energy of the heaped cluster of 5 in r²SCAN+rVV10 (unconfirmed_state)."]}, "run_times": ["relaxations with a learned potential, and not DFT, 5 runs (110 atoms): 1 to 19 s each on one shared H100.", "search for a cluster's structures on the learned potential PET-MAD-S v1.6.0 (110 atoms): 607 s on 8 vCPUs (AMD EPYC).", "search for a cluster's structures on the learned potential PET-OMat-S v1.0.0 (110 atoms): 569 s on 8 vCPUs (AMD EPYC).", "r²SCAN+rVV10 points of a first look at a cluster, in the DFT code, 8 runs (110 atoms): 250 to 884 s each on 16 vCPUs (AMD EPYC, AMD EPYC 9R45, Intel Xeon 6975P-C).", "r²SCAN+rVV10 points of a first look at a cluster (first steps chosen on PET-OMat-S v1.0.0, corrected to them), in the DFT code, 7 runs (110 atoms): 314 to 785 s each on 16 vCPUs (AMD EPYC, Intel Xeon).", "r²SCAN+rVV10 points of a first look at a cluster (first steps chosen on PET-MAD-S v1.6.0, corrected to them), in the DFT code, 7 runs (110 atoms): 338 to 1,089 s each on 16 vCPUs (AMD EPYC, AMD EPYC 9755, Intel Xeon).", "r²SCAN+rVV10 points that relax a cluster (first steps chosen on PET-OMat-S v1.0.0, corrected to them), in the DFT code, 3 runs (110 atoms): 1,652 to 2,191 s each on 16 vCPUs (AMD EPYC, Intel Xeon).", "r²SCAN+rVV10 points that relax a cluster (first steps chosen on PET-MAD-S v1.6.0, corrected to them), in the DFT code, 2 runs (110 atoms): 579 to 1,081 s each on 16 vCPUs (AMD EPYC 9755, Intel Xeon).", "r²SCAN+rVV10 points that relax a cluster, with the search for lower states, in the DFT code (110 atoms): 3,837 s on 32 vCPUs (AMD EPYC 9755).", "r²SCAN+rVV10 points that relax a cluster, with the search for lower states (first steps chosen on PET-OMat-S v1.0.0, corrected to them), in the DFT code (110 atoms): 3,444 s on 32 vCPUs (Intel Xeon).", "r²SCAN+rVV10 points that relax a cluster, with the search for lower states (first steps chosen on PET-MAD-S v1.6.0, corrected to them), in the DFT code (110 atoms): 1,876 s on 32 vCPUs (Intel Xeon).", "RPBE points that relax a cluster, with the search for lower states, in the DFT code (110 atoms): 1,434 s on 32 vCPUs (Intel Xeon).", "PBEsol points that relax a cluster, with the search for lower states, in the DFT code (110 atoms): 814 s on 32 vCPUs (Intel Xeon).", "r²SCAN+rVV10 single points of a cluster lifted off its slab, with the search for lower states, in the DFT code, 2 runs (6 atoms): 324 to 1,183 s each on 8 vCPUs (AMD EPYC 9755).", "RPBE points that relax a cluster, with the search for lower states (first steps chosen on PET-MAD-S v1.6.0, corrected to them), in the DFT code (110 atoms): 1,118 s on 32 vCPUs (Intel Xeon).", "PBEsol points that relax a cluster, with the search for lower states (first steps chosen on PET-MAD-S v1.6.0, corrected to them), in the DFT code (110 atoms): 863 s on 32 vCPUs (AMD EPYC 9755)."]}